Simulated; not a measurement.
{"material": "amorphous Sr₆₀Si₃₅Al₅ oxynitride with 16% N", "family": "silicate, aluminate and oxynitride glasses", "design": {"Al": 5, "Mg": 0, "Sr": 60, "La": 0, "Y": 0, "Sc": 0, "Ta": 0, "Ti": 0, "nitrogen": 16}, "nominal_atomic_percent": {"Sr": 26.39, "Si": 15.4, "Al": 2.2, "O": 47.05, "N": 8.96}, "method": "One small cell of this glass, which a learned potential quenched from the melt. r²SCAN in the DFT code relaxed the atoms without spin, in a cell whose volume the potential had set, and HSE06 was run on the result. A gap lies between a cell's highest filled and lowest empty levels at Γ, so tail and defect states count. The formation energy is from the elements' crystals and O₂ and N₂ molecules, with no correction. The quench is many orders of magnitude faster than any real melt's, and the glass has no hydrogen or pores, so a deposited film may be denser or lighter. This composition may crystallise, unmix or lose nitrogen when it is really melted.", "check_against_measurements": "None of these values has been checked against measurements.", "atoms_in_the_cell": {"Al": 3, "N": 7, "O": 37, "Si": 11, "Sr": 21}, "shows_crystalline_order": false, "formation_energy_ev_per_atom": -2.829, "r2scan_gap_ev": 3.322, "hse06_gap_ev": 4.168, "relaxation": {"converged": true, "steps": 6, "energy_change_ev": -0.111, "largest_force_left_ev_per_angstrom": 0.047}, "structure_from_the_learned_potential": {"cubic_cell_side_angstrom": 10.718, "positions_angstrom": {"Al": [[3.244, 3.209, 10.504], [1.071, 5.078, 1.403], [1.445, 5.133, 8.801]], "N": [[3.732, 4.294, 5.144], [5.878, 8.671, 8.608], [1.818, 10.254, 5.546], [4.999, 2.436, 3.427], [10.199, 4.275, 1.934], [3.917, 10.487, 3.678], [0.473, 4.58, 7.346]], "O": [[8.717, 8.476, 9.013], [10.325, 8.834, 4.548], [9.927, 0.117, 6.344], [6.966, 9.238, 6.087], [0.479, 0.309, 9.594], [8.383, 2.761, 9.937], [6.984, 7.145, 10.573], [4.935, 3.408, 10.06], [0.337, 8.53, 7.086], [2.4, 3.654, 9.053], [5.789, 6.011, 4.623], [2.562, 4.03, 1.202], [10.63, 1.515, 1.964], [2.172, 9.714, 0.554], [7.298, 9.854, 10.694], [8.901, 3.196, 6.516], [4.485, 10.062, 6.433], [7.458, 7.726, 2.51], [4.978, 7.333, 1.566], [5.068, 0.824, 1.386], [6.737, 5.253, 1.622], [8.617, 2.453, 3.381], [5.88, 2.717, 5.987], [3.104, 10.513, 8.971], [2.499, 1.604, 0.069], [1.611, 6.239, 2.637], [2.402, 6.619, 8.876], [3.447, 1.664, 5.638], [5.264, 5.433, 7.213], [0.547, 5.401, 10.383], [10.324, 8.341, 1.469], [0.58, 2.937, 4.086], [6.502, 0.54, 7.731], [6.637, 0.043, 3.397], [8.584, 5.422, 7.95], [3.545, 6.942, 5.591], [9.427, 5.584, 5.431]], "Si": [[10.146, 2.83, 2.878], [7.237, 8.574, 9.674], [5.203, 0.755, 3.008], [0.256, 9.628, 5.853], [5.988, 9.757, 7.285], [4.603, 5.669, 5.738], [3.385, 0.008, 5.262], [6.553, 6.877, 1.471], [9.588, 4.683, 6.86], [4.565, 2.836, 5.015], [2.015, 0.156, 10.132]], "Sr": [[2.762, 8.451, 7.35], [4.277, 1.679, 8.016], [2.337, 1.745, 2.614], [1.623, 8.759, 2.787], [0.66, 2.09, 6.319], [6.653, 2.654, 1.042], [7.464, 4.265, 4.463], [7.78, 0.957, 5.368], [6.933, 3.591, 8.024], [8.722, 10.04, 2.021], [5.636, 8.464, 4.162], [4.166, 5.211, 2.712], [0.06, 2.621, 10.514], [4.678, 6.058, 9.375], [8.761, 7.674, 6.728], [9.648, 6.764, 3.098], [4.673, 9.593, 0.204], [8.786, 5.232, 10.452], [8.797, 0.382, 8.827], [0.401, 8.179, 9.968], [1.451, 5.372, 5.077]]}}, "structure_relaxed_by_dft": {"cubic_cell_side_angstrom": 10.718, "positions_angstrom": {"Al": [[3.249, 3.207, 10.526], [1.064, 5.095, 1.407], [1.473, 5.122, 8.784]], "N": [[3.745, 4.317, 5.132], [5.854, 8.669, 8.607], [1.814, 10.228, 5.517], [4.993, 2.443, 3.422], [10.181, 4.282, 1.884], [3.918, 10.496, 3.654], [0.469, 4.555, 7.35]], "O": [[8.707, 8.473, 8.988], [10.341, 8.815, 4.524], [9.937, 0.094, 6.333], [6.982, 9.266, 6.113], [0.461, 0.316, 9.622], [8.371, 2.741, 9.957], [6.988, 7.145, 10.562], [4.946, 3.389, 10.094], [0.35, 8.497, 7.064], [2.435, 3.651, 9.061], [5.789, 6.033, 4.615], [2.548, 4.034, 1.212], [10.608, 1.526, 1.962], [2.149, 9.705, 0.54], [7.299, 9.835, 10.675], [8.889, 3.182, 6.518], [4.496, 10.078, 6.423], [7.447, 7.73, 2.493], [4.975, 7.332, 1.547], [5.117, 0.82, 1.377], [6.734, 5.263, 1.61], [8.608, 2.495, 3.385], [5.856, 2.7, 5.999], [3.076, 10.548, 8.977], [2.484, 1.604, 0.103], [1.599, 6.243, 2.656], [2.44, 6.609, 8.839], [3.423, 1.664, 5.617], [5.326, 5.381, 7.193], [0.568, 5.421, 10.373], [10.288, 8.284, 1.441], [0.566, 2.966, 4.062], [6.492, 0.546, 7.78], [6.639, 0.049, 3.411], [8.578, 5.383, 7.979], [3.57, 6.936, 5.662], [9.425, 5.567, 5.453]], "Si": [[10.124, 2.858, 2.858], [7.232, 8.567, 9.656], [5.213, 0.762, 2.998], [0.253, 9.599, 5.846], [5.984, 9.775, 7.292], [4.627, 5.672, 5.749], [3.378, 0.005, 5.239], [6.54, 6.88, 1.463], [9.585, 4.661, 6.879], [4.553, 2.844, 5.01], [1.996, 0.17, 10.149]], "Sr": [[2.782, 8.478, 7.373], [4.24, 1.725, 8.017], [2.302, 1.775, 2.642], [1.589, 8.764, 2.763], [0.688, 2.086, 6.272], [6.694, 2.685, 1.076], [7.469, 4.277, 4.505], [7.789, 0.982, 5.357], [6.943, 3.543, 8.05], [8.708, 10.005, 2.009], [5.65, 8.479, 4.184], [4.182, 5.192, 2.701], [0.047, 2.641, 10.518], [4.71, 6.076, 9.314], [8.733, 7.632, 6.732], [9.642, 6.76, 3.116], [4.671, 9.594, 0.206], [8.815, 5.25, 10.482], [8.817, 0.363, 8.811], [0.382, 8.151, 9.95], [1.473, 5.429, 5.146]]}}, "run_times": ["a learned potential's quench at 7 K/ps in LAMMPS, 4 melts to a run, 4 runs (398 to 400 atoms): 2,754 to 3,419 s each on 4 vCPUs (AMD EPYC).", "a learned potential's quench of 6 small cells in LAMMPS (80 atoms): 174 s on 4 vCPUs (AMD EPYC).", "r²SCAN relaxation, 6 runs (79 to 84 atoms): 22 to 82 s each on 16 vCPUs (AMD EPYC, Intel Xeon).", "r²SCAN single point, 6 runs (79 to 84 atoms): 11 to 35 s each on 16 vCPUs (Intel Xeon).", "HSE06 single point, 6 runs (79 to 84 atoms): 25 to 48 s each on 16 vCPUs (Intel Xeon)."]}